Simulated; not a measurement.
{"series": "Wet etching by HF with acetic acid, with 3 further water molecules: Si–H, with H or SiH₃ on the centre", "what_changes": "the number of SiH₃ groups on the centre", "about": "These values are gathered from the members' own records, and the series may have further members that aren't given here. A pair of members is compared in the methods that have both. The methods disagree on it if two put it in opposite orders, each by more than any stated margin, and it's otherwise too close to tell if one is within that margin. Signs are counted likewise. A percentage is null where the mean size is within the margin. Agreement between methods doesn't show that they're right.", "quantities": [{"quantity": "the free-energy barrier at 25 °C, in kJ/mol, as the largest rise from the separate reactants, their complex or an intermediate", "methods_and_checks": ["Each cluster is a free molecule, whose name gives the bond that breaks after a dash, or as atoms 1 and 2 of its SMILES, and one step's rate isn't a film's etch rate. The functionals' values are def2-TZVPD single points by PySCF 2.15.1, in SMD water unless another continuum is named, on B3LYP-D4's structures, which a learned potential proposed, and with B3LYP-D4's vibrations. Any CCSD(T) is Psi4 1.11's DLPNO, with MP2's correction to the basis limit and ωB97M-V's solvation. The separate reactants are the cluster alone, and the etchant with its waters, each at 1 mol/L but for water, which is pure. Every method's barrier is along the path whose top is the lowest found by ωB97M-V, though it may start from a minimum beside that path, and every method's highest free energy is on that same path, which needn't be the lowest by the other methods. These calculations missed their check against measurements. ωB97M-V's barriers are 13 kJ/mol (17%) off on average for molecules in water, and order 49 of 53 clearly different pairs rightly, but its differences are about as far off as the measured ones are large. Against films' etch rates it's 27 kJ/mol (30%) off for Si, Ge and their compounds, and 44 (54%) too low for metals' oxides. It orders only 24 of 35 clear pairs of films rightly, and wrongly makes nitride faster than silica in dilute HF, and Ge slower than Si in H₂O₂.", "The etchant's parts start together, and the cost of bringing them together from a dilute bath is left out."], "members": [{"member": "SiH(SiH₃)₂–H", "note": "Associative. Its zero leaves out the coming together of C₂H₄O₂ and HF from a dilute bath, whose free energy is +5 kJ/mol by ωB97M-V at 1 mol/L, from three waters round each.", "ωB97M-V": 84.0, "PBE0-D3(BJ)": 84.9, "r²SCAN-D4": 79.6, "LC-ωPBE-D3(BJ)": 84.9, "ωB97M-V in C-PCM": 102.8}, {"member": "Si(SiH₃)₃–H", "note": "Direct. Its zero leaves out the coming together of C₂H₄O₂ and HF from a dilute bath, whose free energy is +5 kJ/mol by ωB97M-V at 1 mol/L, from three waters round each.", "ωB97M-V": 89.2, "PBE0-D3(BJ)": 89.2, "r²SCAN-D4": 81.1, "LC-ωPBE-D3(BJ)": 91.9, "ωB97M-V in C-PCM": 99.5}], "agreement": {"margin": 4.0, "all methods": {"on_each_member's_sign": {"agree": 2, "disagree": 0}, "on_each_pair's_order": {"agree": 0, "disagree": 0, "too_close_to_tell": 1}}, "PBE0-D3(BJ) against ωB97M-V": {"on_each_member's_sign": {"agree": 2, "disagree": 0}, "on_each_pair's_order": {"agree": 1, "disagree": 0}, "mean_difference": 0.45, "mean_absolute_difference_as_percent_of_the_mean_size": 0.5, "mean_absolute_difference_in_changes_between_members_as_percent_of_their_mean_size": 17.3}, "r²SCAN-D4 against ωB97M-V": {"on_each_member's_sign": {"agree": 2, "disagree": 0}, "on_each_pair's_order": {"agree": 0, "disagree": 0, "too_close_to_tell": 1}, "mean_difference": -6.25, "mean_absolute_difference_as_percent_of_the_mean_size": 7.2, "mean_absolute_difference_in_changes_between_members_as_percent_of_their_mean_size": 71.2}, "LC-ωPBE-D3(BJ) against ωB97M-V": {"on_each_member's_sign": {"agree": 2, "disagree": 0}, "on_each_pair's_order": {"agree": 1, "disagree": 0}, "mean_difference": 1.8, "mean_absolute_difference_as_percent_of_the_mean_size": 2.1, "mean_absolute_difference_in_changes_between_members_as_percent_of_their_mean_size": 34.6}, "ωB97M-V in C-PCM against ωB97M-V": {"on_each_member's_sign": {"agree": 2, "disagree": 0}, "on_each_pair's_order": {"agree": 0, "disagree": 0, "too_close_to_tell": 1}, "mean_difference": 14.5, "mean_absolute_difference_as_percent_of_the_mean_size": 16.8, "mean_absolute_difference_in_changes_between_members_as_percent_of_their_mean_size": 163.5}}}, {"quantity": "the path's highest free energy above the separate reactants at 25 °C, in kJ/mol", "methods_and_checks": ["Each cluster is a free molecule, whose name gives the bond that breaks after a dash, or as atoms 1 and 2 of its SMILES, and one step's rate isn't a film's etch rate. The functionals' values are def2-TZVPD single points by PySCF 2.15.1, in SMD water unless another continuum is named, on B3LYP-D4's structures, which a learned potential proposed, and with B3LYP-D4's vibrations. Any CCSD(T) is Psi4 1.11's DLPNO, with MP2's correction to the basis limit and ωB97M-V's solvation. The separate reactants are the cluster alone, and the etchant with its waters, each at 1 mol/L but for water, which is pure. Every method's barrier is along the path whose top is the lowest found by ωB97M-V, though it may start from a minimum beside that path, and every method's highest free energy is on that same path, which needn't be the lowest by the other methods. These calculations missed their check against measurements. ωB97M-V's barriers are 13 kJ/mol (17%) off on average for molecules in water, and order 49 of 53 clearly different pairs rightly, but its differences are about as far off as the measured ones are large. Against films' etch rates it's 27 kJ/mol (30%) off for Si, Ge and their compounds, and 44 (54%) too low for metals' oxides. It orders only 24 of 35 clear pairs of films rightly, and wrongly makes nitride faster than silica in dilute HF, and Ge slower than Si in H₂O₂.", "The etchant's parts start together, and the cost of bringing them together from a dilute bath is left out."], "members": [{"member": "SiH(SiH₃)₂–H", "ωB97M-V": 84.0, "PBE0-D3(BJ)": 84.9, "r²SCAN-D4": 79.6, "LC-ωPBE-D3(BJ)": 84.9, "ωB97M-V in C-PCM": 102.8}, {"member": "Si(SiH₃)₃–H", "ωB97M-V": 89.2, "PBE0-D3(BJ)": 89.2, "r²SCAN-D4": 81.1, "LC-ωPBE-D3(BJ)": 91.9, "ωB97M-V in C-PCM": 99.5}], "agreement": {"margin": 4.0, "all methods": {"on_each_member's_sign": {"agree": 2, "disagree": 0}, "on_each_pair's_order": {"agree": 0, "disagree": 0, "too_close_to_tell": 1}}, "PBE0-D3(BJ) against ωB97M-V": {"on_each_member's_sign": {"agree": 2, "disagree": 0}, "on_each_pair's_order": {"agree": 1, "disagree": 0}, "mean_difference": 0.45, "mean_absolute_difference_as_percent_of_the_mean_size": 0.5, "mean_absolute_difference_in_changes_between_members_as_percent_of_their_mean_size": 17.3}, "r²SCAN-D4 against ωB97M-V": {"on_each_member's_sign": {"agree": 2, "disagree": 0}, "on_each_pair's_order": {"agree": 0, "disagree": 0, "too_close_to_tell": 1}, "mean_difference": -6.25, "mean_absolute_difference_as_percent_of_the_mean_size": 7.2, "mean_absolute_difference_in_changes_between_members_as_percent_of_their_mean_size": 71.2}, "LC-ωPBE-D3(BJ) against ωB97M-V": {"on_each_member's_sign": {"agree": 2, "disagree": 0}, "on_each_pair's_order": {"agree": 1, "disagree": 0}, "mean_difference": 1.8, "mean_absolute_difference_as_percent_of_the_mean_size": 2.1, "mean_absolute_difference_in_changes_between_members_as_percent_of_their_mean_size": 34.6}, "ωB97M-V in C-PCM against ωB97M-V": {"on_each_member's_sign": {"agree": 2, "disagree": 0}, "on_each_pair's_order": {"agree": 0, "disagree": 0, "too_close_to_tell": 1}, "mean_difference": 14.5, "mean_absolute_difference_as_percent_of_the_mean_size": 16.8, "mean_absolute_difference_in_changes_between_members_as_percent_of_their_mean_size": 163.5}}}]}